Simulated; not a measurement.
{"reaction": "MoOF4 + SiCl4 → MoOClF3 + SiCl3F", "what": "Exchange of ligands in the gas: F on Mo changes places with Cl on the Si of SiCl4.", "about": "One reaction of two uncharged molecules in the gas. The first is a precursor for atomic layer or chemical vapour deposition, a fragment of one or the product of its earlier exchanges, and the other a co-reactant, etchant, by-product or radical that it may meet. Such reactions run where doses overlap, and are only analogues of those on a surface. The reaction was listed by rule, so the same pair may react faster in another way, and its molecules may never have been made. Each is taken as a monomer, though some, such as BH3 and many of Al's, dimerise. Formulas show which atoms are joined, and no multiple bonds.", "method": {"program": "PySCF 2.15.1, in Gaussian basis sets with density fitting. Elements beyond Kr have scalar-relativistic core potentials, and lighter ones no relativity.", "search": "The learned potential OrbMol-v2 searched each molecule's shapes, conformers and spins. It sought the path from random guesses with the bonds half made, and by drawing the free molecules together, and followed each saddle down on both sides. Isomers of one complex are taken to interconvert freely.", "structures": "The lowest few forms of each molecule and the lowest path's saddles were relaxed in ωB97X-D3(BJ), in def2-TZVP with def2-SVP on C and H. So were that path's intermediates, and the reactants' complex and the deepest one where the potential binds them by over 34 kJ/mol, in one whole spin. That functional also gave the harmonic vibrations (by finite differences), the dipoles, the Mayer bond orders and the Hirshfeld charges, whose free atoms are spherical, spin-restricted Hartree–Fock ones.", "energies": "Single points on those structures in def2-TZVPD, with no counterpoise correction. ωB97M-V is the main method, and each molecule has the spin that is lowest in it. Open shells are unrestricted, and so is a singlet saddle, pair's complex or molecule with a partly filled d shell, where ωB97X-D3(BJ) finds that lower. Those states were tested for stability only in that functional, from which the others start. The d⁰ molecules of Cr, Ru and Os were tested too, unless a doubt says otherwise, but are taken as open shells only where all four functionals prefer that by 8 kJ/mol or more, since exact exchange favours it. Other singlet molecules are restricted and untested. r²SCAN has no exact exchange, and usually puts barriers too low. Spin–orbit coupling is left out, but for the levels of free O, OH and halogen atoms, which are from separate first-order PBE0 runs in our DFT code.", "CCSD(T)": "On restricted Hartree–Fock orbitals with a frozen core, in def2-TZVPP, plus MP2's change on going to def2-QZVPP. It isn't extrapolated to a complete basis. Transition metals' outer s and p shells, and the d shells of Ga to Br and In to I, are correlated in these valence bases with no counterpoise correction, which overbinds their saddles and complexes (by up to 26 kJ/mol, or 39%, in a few tests in MP2).", "thermal_terms": "Ideal gases at 1 bar, of rigid rotors with unscaled harmonic vibrations, each in one conformer. The entropy of modes under about 100 cm⁻¹ is damped by Grimme's formula. All the methods share these terms.", "rates": "Transition-state theory from the free reactants over each saddle, with Eckart's tunnelling. That is in series with their meeting, as hard spheres 5 Å across, and with the products' parting, by detailed balance with such a meeting (or for a single product, with its falling apart at kT/h). They're forward rates, in the limit of high pressure, with any complex in a steady state. An error of 10 kJ/mol changes one eightfold at 300 °C. The shared entropies' error can be tenfold too, and isn't in the spread."}, "known_errors": ["Against measurements on small molecules, ωB97M-V missed three of our five marks. Its reaction enthalpies are off by 7 kJ/mol on average (8%) in 27 cases with no transition metal, which passed, and by 20 (24%) in 14 with one, which missed. Its 16 rates of abstraction are off threefold on average, which passed. Its 12 other rates are off twentyfold, and their changes between like cases by 106%, which missed. The worst are its only two of transition metals: Ti(NMe2)4 with NH3 is ten million times too slow, for no known reason, and Fe(CO)4 with H2, which changes spin, 20,000 times too fast. Its 20 activation energies are off by 7 kJ/mol (42%), which missed. In that order CCSD(T), which lacks that Ti case, is off by 6%, 16%, elevenfold, eightfold and 21%. Four more cases have no calculated rate. Nearly all the rates are of silanes and germanes, and none is of Mo, W, Ru, Rh or Ir, nor of an exchange between centres, a silylation, an addition to an oxo or a transfer of O.", "In 47 random cases with a rate, most of them small, a separate search from other random starts gave one over ten times higher in 1 (2%), by 300,000 times, and over ten times lower in 2.", "DFT refines only the potential's lowest saddle for a stage, unless that fails. "], "molecules": {"MoOF4": {"spin": "singlet", "reacting_bonds": ["Mo–F 1.84 Å, order 0.90"], "charges_e": ["Mo +1.13"], "dipole_D": 0.24, "symmetry_number": 4}, "SiCl4": {"spin": "singlet", "reacting_bonds": ["Si–Cl 2.02 Å, order 1.25"], "charges_e": ["Si +0.34"], "dipole_D": 0.01, "symmetry_number": 12}, "MoOClF3": {"spin": "singlet", "reacting_bonds": ["Mo–Cl 2.26 Å, order 1.08"], "charges_e": ["Mo +1.05"], "dipole_D": 0.51, "symmetry_number": 1}, "SiCl3F": {"spin": "singlet", "reacting_bonds": ["Si–F 1.58 Å, order 1.18"], "charges_e": ["Si +0.42"], "dipole_D": 0.54, "symmetry_number": 3}}, "reaction_enthalpy_at_298_K_kJ_mol": {"ωB97M-V": -29.8, "PW6B95-D3(BJ)": -35.9, "PBE0-D3(BJ)": -30.9, "r²SCAN-D4": -33.5, "CCSD(T)": -40.1, "range": "10.3 kJ/mol, 30% of their mean size", "signs": "agree"}, "of_which_zero_point_kJ_mol": 0.7, "reaction_entropy_at_298_K_J_mol_K": 22.7, "ωB97M-V_reaction_free_energy_at_1_bar_kJ_mol": {"100 °C": -38.3, "200 °C": -40.5, "300 °C": -42.7, "400 °C": -45.0}, "paths": [{"whole_spin": "singlet", "tries": 192, "path": "The lowest found. A lower one may exist.", "stages": [{"saddle_between": "the reactants' complex and an intermediate with both the old and the new bonds, by descents in DFT", "imaginary_mode_cm-1": "131i", "enthalpy_over_the_free_reactants_at_298_K_kJ_mol": {"ωB97M-V": 69.5, "PW6B95-D3(BJ)": 66.9, "PBE0-D3(BJ)": 74.4, "r²SCAN-D4": 71.7, "CCSD(T)": 69.0, "range": "7.5 kJ/mol, 11% of their mean size", "signs": "agree"}, "of_which_zero_point_kJ_mol": 2.0, "entropy_at_298_K_J_mol_K": -168.7, "parting": ["Mo–F 2.01 Å, order 0.48", "Si–Cl 2.14 Å, order 0.87"], "forming": ["Mo–Cl 2.60 Å, order 0.52", "Si–F 2.14 Å, order 0.30"], "charge_on_the_first_reactants_atoms_e": -0.03, "structure_Å": "Mo 0.00 0.00 0.00; F 0.37 1.37 -1.43; F 1.83 -0.07 0.00; F -0.21 -1.50 -0.99; F -1.71 0.60 -0.27; O -0.21 -0.48 1.55; Cl 2.50 3.07 -1.65; Si 0.70 3.38 -0.79; Cl 0.98 5.21 0.11; Cl 0.37 2.35 1.05; Cl -0.93 3.73 -1.92"}]}], "rates": {"°C": [100, 200, 300, 400], "log10_rate_constant_cm3_per_molecule_and_s": {"ωB97M-V": [-25.0, -22.9, -21.4, -20.4], "PW6B95-D3(BJ)": [-24.7, -22.6, -21.2, -20.2], "PBE0-D3(BJ)": [-25.7, -23.4, -21.9, -20.8], "r²SCAN-D4": [-25.3, -23.1, -21.6, -20.6], "CCSD(T)": [-25.0, -22.8, -21.4, -20.4], "range": [1.0, 0.8, 0.7, 0.6]}, "ωB97M-V_log10_chance_per_collision": [-15.4, -13.3, -11.9, -10.9], "ωB97M-V_limited_at_300_°C_by": "a saddle", "ωB97M-V_tunnelling_factor_at_the_highest_saddle": [1.0, 1.0, 1.0, 1.0]}, "doubts": ["Some of these results are doubtful; see the notes after them."], "notes_on_the_results": {"doubts": ["In DFT the singlet path stops at an intermediate, and the rest of the way wasn't followed, so a higher saddle may have been missed."]}, "run_times": ["search over shapes, conformers and spins, with the learned potential OrbMol-v2, 4 runs (5 to 6 atoms): 10 to 22 s each on 4 vCPUs (AMD EPYC, Intel Xeon).", "ωB97X-D3(BJ) relaxations and vibrations, and single points in four functionals, in PySCF, 4 runs (5 to 6 atoms): 98 to 208 s each on 8 vCPUs (AMD EPYC).", "search for a reaction's path, with the learned potential OrbMol-v2, 2 runs (11 atoms): 172 to 510 s each on 16 vCPUs (AMD EPYC, Intel Xeon).", "ωB97X-D3(BJ) saddle search and vibrations, and single points in four functionals, in PySCF (11 atoms): 4,139 s on 16 vCPUs (AMD EPYC).", "CCSD(T) in a triple-zeta basis, and MP2 in that and a quadruple-zeta one, in PySCF (11 atoms): 6,869 s on 32 vCPUs (AMD EPYC).", "CCSD(T) in a triple-zeta basis, and MP2 in that and a quadruple-zeta one, in PySCF, 4 runs (5 to 6 atoms): 164 to 752 s each on 8 vCPUs (AMD EPYC)."]}